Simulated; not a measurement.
{"series": "O replaced by 2 Br, on bare amorphous HfO₂", "what_changes": "the coverage", "about": "These values are gathered from the members' own records, and the series may have further members that aren't given here. A pair of members is compared in the methods that have both. The methods disagree on it if two put it in opposite orders, each by more than any stated margin, and it's otherwise too close to tell if one is within that margin. Signs are counted likewise. A percentage is null where the mean size is within the margin. Agreement between methods doesn't show that they're right.", "quantities": [{"quantity": "the mean energy of O(surface) + 2 HBr(g) → 2 Br(surface) + H₂O(g), in eV", "methods_and_checks": ["r²SCAN+rVV10, on the lowest structures that a search on learned potentials and DFT's relaxations found. A mean or a change counts from the starting surface. RPBE, rev-vdW-DF2 and HSE06 are single points on the r²SCAN+rVV10 structures and lattice, and of those only rev-vdW-DF2 has dispersion. The cell keeps the untreated lattice, so a modified layer can be strained. Energies have no zero-point, thermal or spin–orbit terms, and none is a barrier. These values haven't been checked against measurements."], "members": [{"member": "0.8 per nm²", "note": "The added atoms lie on the surface, and break none of its back bonds. New bonds among the surface's own atoms: 1 Hf–O.", "r²SCAN+rVV10": -2.91, "RPBE": -1.75, "rev-vdW-DF2": -2.5, "HSE06": -2.54}, {"member": "2.5 per nm²", "note": "Back bonds broken in the cell, besides those of the atoms that were exchanged: 1. Added atoms that lie beneath a neighbour: 0. New bonds among the surface's own atoms: 3 Hf–O.", "r²SCAN+rVV10": -2.05, "RPBE": -0.92, "rev-vdW-DF2": -1.72, "HSE06": -1.64}, {"member": "5.0 per nm²", "note": "Back bonds broken in the cell, besides those of the atoms that were exchanged: 4. Added atoms that lie beneath a neighbour: 2. Atoms other than H, N, O, S and halogens that lie over 1.2 Å from the starting places that they best match: 1 Hf (up to 5.5 Å; 1 lifted by over 1.5 Å, and at most 3.5). New bonds among the surface's own atoms: 2 Hf–O.", "r²SCAN+rVV10": -1.35, "RPBE": -0.6, "rev-vdW-DF2": -1.14, "HSE06": -1.06}], "agreement": {"margin": 0.03, "all methods": {"on_each_member's_sign": {"agree": 3, "disagree": 0}, "on_each_pair's_order": {"agree": 3, "disagree": 0}}, "RPBE against r²SCAN+rVV10": {"on_each_member's_sign": {"agree": 3, "disagree": 0}, "on_each_pair's_order": {"agree": 3, "disagree": 0}, "mean_difference": 1.01, "mean_absolute_difference_as_percent_of_the_mean_size": 48.2, "mean_absolute_difference_in_changes_between_members_as_percent_of_their_mean_size": 26.3}, "rev-vdW-DF2 against r²SCAN+rVV10": {"on_each_member's_sign": {"agree": 3, "disagree": 0}, "on_each_pair's_order": {"agree": 3, "disagree": 0}, "mean_difference": 0.317, "mean_absolute_difference_as_percent_of_the_mean_size": 15.1, "mean_absolute_difference_in_changes_between_members_as_percent_of_their_mean_size": 12.8}, "HSE06 against r²SCAN+rVV10": {"on_each_member's_sign": {"agree": 3, "disagree": 0}, "on_each_pair's_order": {"agree": 3, "disagree": 0}, "mean_difference": 0.357, "mean_absolute_difference_as_percent_of_the_mean_size": 17.0, "mean_absolute_difference_in_changes_between_members_as_percent_of_their_mean_size": 7.7}}}, {"quantity": "the rise of the vacuum level over the slab's inside, in eV", "methods_and_checks": [{"for": ["0.8 per nm²"], "about": "r²SCAN+rVV10, on the lowest structures that a search on learned potentials and DFT's relaxations found. A mean or a change counts from the starting surface. RPBE, rev-vdW-DF2 and HSE06 are single points on the r²SCAN+rVV10 structures and lattice, and of those only rev-vdW-DF2 has dispersion. The cell keeps the untreated lattice, so a modified layer can be strained. Energies have no zero-point, thermal or spin–orbit terms, and none is a barrier. These values haven't been checked against measurements."}, {"for": ["2.5 per nm²", "5.0 per nm²"], "about": "r²SCAN+rVV10, on the lowest structures that a search on learned potentials and DFT's relaxations found. A mean or a change counts from the starting surface. RPBE, rev-vdW-DF2 and HSE06 are single points on the r²SCAN+rVV10 structures and lattice, and of those only rev-vdW-DF2 has dispersion. The cell keeps the untreated lattice, so a modified layer can be strained. Energies have no zero-point, thermal or spin–orbit terms, and none is a barrier. These values haven't been checked against measurements. A rebuilt layer's shift of levels depends on the structure that its search ended in, which all the methods share. In 76 such layers a second search moved it by a mean 22% (0.24 eV) in r²SCAN+rVV10, and by up to 2 eV, with a change of sign. It moved 78 plain overlayers' shifts by a mean 4%, and seven of those by 0.05 to 0.5 eV."}], "members": [{"member": "0.8 per nm²", "r²SCAN+rVV10": 0.52, "RPBE": 0.52, "rev-vdW-DF2": 0.46, "HSE06": 0.54}, {"member": "2.5 per nm²", "r²SCAN+rVV10": 0.39, "RPBE": 0.41, "rev-vdW-DF2": 0.31, "HSE06": 0.37}, {"member": "5.0 per nm²", "r²SCAN+rVV10": 1.12, "RPBE": 1.13, "rev-vdW-DF2": 0.98, "HSE06": 1.14}], "agreement": {"margin": 0.03, "all methods": {"on_each_member's_sign": {"agree": 3, "disagree": 0}, "on_each_pair's_order": {"agree": 3, "disagree": 0}}, "RPBE against r²SCAN+rVV10": {"on_each_member's_sign": {"agree": 3, "disagree": 0}, "on_each_pair's_order": {"agree": 3, "disagree": 0}, "mean_difference": 0.01, "mean_absolute_difference_as_percent_of_the_mean_size": 1.5, "mean_absolute_difference_in_changes_between_members_as_percent_of_their_mean_size": 2.7}, "rev-vdW-DF2 against r²SCAN+rVV10": {"on_each_member's_sign": {"agree": 3, "disagree": 0}, "on_each_pair's_order": {"agree": 3, "disagree": 0}, "mean_difference": -0.0933, "mean_absolute_difference_as_percent_of_the_mean_size": 13.8, "mean_absolute_difference_in_changes_between_members_as_percent_of_their_mean_size": 11.0}, "HSE06 against r²SCAN+rVV10": {"on_each_member's_sign": {"agree": 3, "disagree": 0}, "on_each_pair's_order": {"agree": 3, "disagree": 0}, "mean_difference": 0.00667, "mean_absolute_difference_as_percent_of_the_mean_size": 3.0, "mean_absolute_difference_in_changes_between_members_as_percent_of_their_mean_size": 5.5}}}, {"quantity": "the energy to take off HfBr₄(g), in eV", "methods_and_checks": ["r²SCAN+rVV10. Each value is one local removal from the lowest structure that a search found, with ligands from within 5 Å. What stays behind was only relaxed, so a value is an upper bound, and can jump by several eV between members with the atom that was within reach and how well its hole heals. All the methods share those structures, so their agreement doesn't make such a jump a trend in etching. None has been checked against a measurement. RPBE, rev-vdW-DF2 and HSE06 are single points on the r²SCAN+rVV10 structures and lattice, and of those only rev-vdW-DF2 has dispersion. The cell keeps the untreated lattice, so a modified layer can be strained. Energies have no zero-point, thermal or spin–orbit terms, and none is a barrier."], "members": [{"member": "2.5 per nm²", "note": "Bonds cut: 3 Hf–O and 5 Hf–Br. It had 4 of its 4 ligands already.", "r²SCAN+rVV10": 6.32, "RPBE": 2.6, "rev-vdW-DF2": 5.43, "HSE06": 4.71}, {"member": "5.0 per nm²", "note": "Bonds cut: 4 Hf–Br. It had 4 of its 4 ligands, but by the net change it left 1 of those behind, and took 1 from other atoms.", "r²SCAN+rVV10": 0.92, "RPBE": -0.69, "rev-vdW-DF2": 0.69, "HSE06": -0.02}], "agreement": {"margin": 0.03, "all methods": {"on_each_member's_sign": {"agree": 1, "disagree": 1}, "on_each_pair's_order": {"agree": 1, "disagree": 0}}, "RPBE against r²SCAN+rVV10": {"on_each_member's_sign": {"agree": 1, "disagree": 1}, "on_each_pair's_order": {"agree": 1, "disagree": 0}, "mean_difference": -2.67, "mean_absolute_difference_as_percent_of_the_mean_size": 73.6, "mean_absolute_difference_in_changes_between_members_as_percent_of_their_mean_size": 39.1}, "rev-vdW-DF2 against r²SCAN+rVV10": {"on_each_member's_sign": {"agree": 2, "disagree": 0}, "on_each_pair's_order": {"agree": 1, "disagree": 0}, "mean_difference": -0.56, "mean_absolute_difference_as_percent_of_the_mean_size": 15.5, "mean_absolute_difference_in_changes_between_members_as_percent_of_their_mean_size": 12.2}, "HSE06 against r²SCAN+rVV10": {"on_each_member's_sign": {"agree": 1, "disagree": 0, "too_close_to_tell": 1}, "on_each_pair's_order": {"agree": 1, "disagree": 0}, "mean_difference": -1.28, "mean_absolute_difference_as_percent_of_the_mean_size": 35.2, "mean_absolute_difference_in_changes_between_members_as_percent_of_their_mean_size": 12.4}}}]}